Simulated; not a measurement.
{"formula": "MnCuZn2", "space_group": "P4/mmm", "property": "magnetocrystalline anisotropy and orbital moments", "method": {"name": "r²SCAN with spin–orbit coupling, in the projected form, by second variation, summed by tetrahedra", "program": "dft", "known_error": "On 20 ferromagnetic metals in our tests, given their measured structures and orders, it had the measured easy direction for 16 and the anisotropy constant within a factor of two for 10, but another order can reverse its sign. r²SCAN has no unique form for spins that can tilt. On 60 random magnets with small cells, in the DFT code but with smearing, older PAW data and coarser k-meshes, the spin–orbit part in its multicollinear form, which we trust less, differed from the projected form's by a median of 21%, and had the other sign for 6. In the projected form, second variation came within 10% of self-consistent runs for 56 of the 58 of those that had both."}, "notes": ["The anisotropy is for 0 K, and includes the dipolar energy. We haven't tested the orbital moments against measurements.", "The remaining notes are on the crystal's structure and ground state.", "r²SCAN can give a metal moments that are too large, or that the real one lacks, and can choose the wrong order."], "structure": {"cell": {"a": 2.826, "c": 6.722}, "sites": [["Mn", "1a", 0, 0, 0], ["Cu", "1b", 0, 0, 0.5], ["Zn", "2h", 0.5, 0.5, 0.2691]], "relaxed_in": "r²SCAN", "starting_structure": "a guess, made by putting other elements into a known structure and scaling its cell"}, "values": {"anisotropy_constant_MJ_per_m3": -0.74, "anisotropy_energy_meV_per_magnetic_atom": -0.25, "easy_plane_at_right_angles_to": "c", "direction_is_clear_of_the_k_point_error": true, "orbital_moments_μB": {"spins along c": {"Mn": 0.008}, "spins along a": {"Mn": 0.008}}}, "ground_state": {"method": "r²SCAN", "program": "dft", "energy_above_hull_meV_per_atom": 24, "magnetic_order": "antiferromagnetic"}, "notes_on_the_results": {"notes": ["In the calculated order, spins are parallel out to 6.32 Å, and opposed in all of the Mn–Mn pairs at 6.72 Å and in all at 7.29 Å. The real crystal's pattern can be another.", "Spin–orbit coupling is added to the collinear state by second variation. In r²SCAN the spin moments within atomic spheres are Mn ±3.87, Zn ±0.04 μB.", "The spins lie in the plane at right angles to c. Along c they cost 0.248 meV per magnetic atom more, so K = −0.74 MJ/m³, to within about 0.01 from the k-points and how they are summed.", "In meV per magnetic atom, the energy along a less that along c is made of −0.003 from spin–orbit coupling in second variation with smearing, +0.002 from removing the smearing and −0.246 from the dipolar fields between the atoms (without a sample's shape). Half the change in each element's spin–orbit energy is Mn −0.030, Cu +0.011, Zn +0.017. That splits what two elements cause together equally between them, and would add up to the first part if second order were exact. The shares leave out what removing the smearing adds, so they are at best a rough guide to which element causes the anisotropy.", "Orbital moments are means over a site's atoms, projected on orthogonalised (Löwdin) atomic orbitals, in second variation, and positive where parallel to the atom's spin.", "The dipolar part is summed over the spin density of the run without spin–orbit coupling. It leaves out each atom's field on itself, taking an atom to be all the points that lie nearest to it. With touching spheres as the atoms, it would be −0.247 meV per magnetic atom, in place of −0.246.", "In its projected form, r²SCAN sees the spin density only along the direction that is being tested, so a tilt of the spins away from that direction has no exchange field.", "The finest k-mesh has 4,056 points. The directions' energies are summed on it by tetrahedra, which have no smearing but converge more slowly with the k-mesh. The density, the spin and orbital moments and the elements' shares have a Gaussian smearing of 0.1 eV. The PAW data and the cutoff, of 528 eV, are the defaults of the DFT code."]}, "run_times": {"this_property": ["r²SCAN single point (8 atoms, 507 k-points, spin-polarised): 34 s on 4 vCPUs (Intel Xeon).", "NumPy and SciPy, dipolar sum over the spin density: 6 s on 4 vCPUs (Intel Xeon).", "r²SCAN single point with force-theorem magnetic anisotropy, continued from the converged state (8 atoms, 507 k-points, 4,056-point k-mesh for the non-self-consistent bands, spin-polarised): 6.4 min on 4 vCPUs (Intel Xeon).", "Together these used 28 vCPU-minutes."]}}